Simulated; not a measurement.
{"formula": "Sr2MnN3", "space_group": "Cmce", "property": "orbital make-up of the electronic states", "method": {"name": "r²SCAN, with Löwdin's projections of the states", "program": "our DFT code", "known_error": "In our tests on 61 crystals, our DFT code and VASP agreed within 0.05 eV on a centre and 1 point on a share nine times in ten, but another choice of orbitals often changes a share by 10 to 60% of itself, and typically moves a centre by 0.1 eV, or by 0.3 for an early metal's d and 0.7 for a metal's p."}, "notes": ["Our DFT code projects the states on free atoms' orbitals, made orthogonal by Löwdin's method, and our own script averages over energy, so counts and shares are approximate.", "A shell's centre is the mean energy of the middle 80% of its filled states, over all its element's atoms, and its marks are the means around their 10% and 90% points. Its count includes its share of the bonds, so a formally empty shell has one too.", "What a shell has below the lowest energy that is counted, as in the 2s bands of N, O and F, is left out, so its count can be short.", "Energies are from the valence-band top, and states are counted down to −12 eV. A shell may have gaps between its marks, so its centre is a mean and needn't be a level. Weight in a distant band can pull a mark far out, and the centre too.", "The shares of the highest filled and the lowest empty state are means over any states that are degenerate with them. Those within 0.3 eV can differ, since a flatter band nearby can outweigh that state.", "The rest of the states lies in shells that aren't named, such as most elements' outer s, or in no orbital, as between the atoms. Most metals' empty p shells aren't projected on, so their neighbours' counts and shares take in part of that weight.", "The empty d shell of Sr is projected on for the shares, and not for the counts.", "The d shell of Sr is wide enough to take in part of the neighbours' states, so its weight in the filled states can be too high.", "The remaining notes are on the crystal's structure and ground state.", "r²SCAN can choose the wrong magnetic order, or give one to a crystal that really has none."], "caution": "The crystal's structure or ground state is in some doubt; see the notes after the results.", "values": {"filled_shells": {"Mn 3d": {"electrons_per_atom": 5.1, "centre_eV": -4.0, "lower_mark_eV": -5.4, "upper_mark_eV": -0.7}, "N 2p": {"electrons_per_atom": 4.4, "centre_eV": -3.23, "lower_mark_eV": -5.3, "upper_mark_eV": -1.1}}, "shares_within_0.3_eV_of_the_valence_band_top_percent": {"N 2p": 48, "Mn 3d": 39, "Sr 4d": 9, "the rest": 3}, "shares_within_0.3_eV_of_the_conduction_band_bottom_percent": {"Mn 3d": 51, "N 2p": 26, "Sr 4d": 17, "the rest": 7}, "shares_of_the_highest_filled_state_percent": {"N 2p": 53, "Mn 3d": 36, "Sr 4d": 8, "the rest": 3}, "shares_of_the_lowest_empty_state_percent": {"Mn 3d": 46, "Sr 4d": 27, "N 2p": 24, "the rest": 4}}, "structure": {"cell": {"a": 5.578, "b": 10.903, "c": 12.208}, "sites": [["Sr", "8f", 0, 0.0569, 0.1448], ["Sr", "8f", 0, 0.1402, 0.5777], ["Mn", "8f", 0, 0.2457, 0.3355], ["N", "8e", 0.25, 0.281, 0.25], ["N", "8f", 0, 0.089, 0.366], ["N", "8f", 0, 0.1606, 0.9507]], "relaxed_in": "r²SCAN", "starting_structure": "a guess, made by putting other elements into another crystal's structure, and relaxing or resizing it with learned potentials"}, "ground_state": {"method": "r²SCAN", "program": "our DFT code", "energy_above_hull_meV_per_atom": 8, "magnetic_order": "antiferromagnetic"}, "notes_on_the_results": {"notes": ["The remaining notes are on the crystal's structure and ground state.", "The crystal's relaxation began in space group C2/c with 24 atoms in the primitive cell, and ended within 0.03 Å of the higher symmetry of space group Cmce.", "The crystal lies 8 meV per atom above another structure of this formula, one built by analogy with a form of Sr₂CrN₃, in space group P-1.", "Without a U, the gap in r²SCAN of a compound with moments on an open d shell can be several times too narrow."]}, "run_times": {"this_property": ["Our DFT code, r²SCAN single point with density of states, 2 runs (24 atoms, 108 k-points, 605-point k-mesh for the density of states, spin-polarised): 3.7 to 3.9 min each on 16 vCPUs (AMD EPYC).", "Of these, the runs added for the analysis of the shells (methods run: r²SCAN) used 59 vCPU-minutes.", "Of these, the runs added for the analysis of the band edges (methods run: r²SCAN) used 62 vCPU-minutes.", "A calculation may also rest on runs that weren't added for it."]}}